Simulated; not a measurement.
{"material": "amorphous Si₁₇Se₆₈.₁Te₁₄.₉", "family": "chalcogenide glasses", "design": {"Ge": 0, "As": 0, "Sb": 0, "Si": 17, "Ga": 0, "chalcogens": {"Se": 82, "Te": 18}}, "nominal_atomic_percent": {"Si": 17, "Se": 68.06, "Te": 14.94}, "method": "One small cell of this glass, which a learned potential quenched from the melt. r²SCAN-D3 in the DFT code relaxed the atoms without spin, in a cell whose volume the potential had set, and HSE06 was run on the result. A gap lies between a cell's highest filled and lowest empty levels at Γ. The gap without tail states leaves about four orbitals per hundred atoms out of each band. The formation energy is from the elements' crystals, with no correction. The quench is many orders of magnitude faster than any real melt's, and the glass has no hydrogen or pores, so a deposited film may be denser or lighter. This composition may crystallise or unmix when it is really melted. In tests r²SCAN-D3 lowered the potential's resting cells by 20 to 75 meV/atom, so the potential's structures are approximate.", "check_against_measurements": "None of these values has been checked against measurements.", "atoms_in_the_cell": {"Se": 55, "Si": 14, "Te": 12}, "shows_crystalline_order": false, "formation_energy_ev_per_atom": -0.166, "r2scan_gap_ev": 0.615, "r2scan_gap_without_tail_states_ev": 1.504, "hse06_gap_ev": 1.109, "hse06_gap_without_tail_states_ev": 2.033, "relaxation": {"converged": true, "steps": 21, "energy_change_ev": -2.956, "largest_force_left_ev_per_angstrom": 0.049}, "structure_from_the_learned_potential": {"cubic_cell_side_angstrom": 13.868, "positions_angstrom": {"Se": [[6.195, 8.755, 12.987], [2.247, 2.518, 11.977], [5.174, 9.564, 1.128], [2.418, 3.784, 5.095], [7.194, 4.28, 9.82], [13.173, 7.247, 0.468], [3.194, 13.724, 8.75], [10.9, 7.476, 11.597], [11.305, 13.079, 8.829], [10.04, 8.278, 6.197], [0.141, 3.358, 5.855], [13.74, 6.527, 2.654], [8.096, 5.626, 0.394], [13.528, 11.819, 3.366], [11.358, 2.019, 6.313], [7.645, 9.905, 4.171], [13.37, 2.192, 9.438], [3.967, 0.3, 4.864], [0.319, 11.495, 9.85], [5.018, 10.301, 9.094], [3.657, 12.028, 12.189], [11.576, 0.808, 11.959], [8.168, 11.427, 7.608], [7.797, 7.934, 9.258], [11.126, 9.868, 2.334], [10.384, 5.094, 8.895], [2.127, 3.331, 2.81], [5.684, 2.479, 7.333], [4.138, 4.125, 1.794], [0.941, 10.28, 2.079], [4.658, 6.111, 2.928], [2.854, 6.471, 11.228], [0.329, 13.606, 6.57], [1.49, 9.428, 10.268], [13.82, 5.884, 8.727], [5.049, 1.189, 13.776], [12.845, 3.364, 0.538], [9.459, 10.63, 11.043], [2.196, 10.647, 6.739], [10.788, 0.209, 1.478], [4.562, 2.705, 12.007], [9.504, 9.174, 0.723], [9.122, 1.103, 6.631], [9.368, 3.873, 10.701], [6.113, 0.75, 5.804], [10.742, 11.872, 5.226], [0.57, 0.032, 0.323], [12.628, 10.6, 12.95], [7.817, 5.728, 6.251], [6.374, 13.456, 10.454], [3.378, 7.361, 7.704], [11.654, 5.902, 3.519], [2.777, 3.833, 8.499], [8.765, 3.469, 3.897], [7.11, 12.031, 13.845]], "Si": [[0.539, 3.752, 8.092], [4.429, 12.302, 10.059], [1.493, 12.341, 8.091], [2.954, 9.46, 8.523], [12.434, 1.151, 0.157], [12.957, 9.459, 1.024], [12.591, 0.796, 7.804], [9.854, 12.862, 7.079], [9.135, 10.346, 5.839], [5.614, 13.17, 12.583], [2.206, 5.958, 9.091], [9.868, 8.667, 9.926], [8.249, 5.826, 8.487], [10.648, 9.505, 12.623]], "Te": [[0.75, 0.214, 2.855], [3.278, 7.92, 1.676], [11.243, 3.477, 2.779], [7.404, 2.083, 2.313], [8.38, 3.14, 13.754], [5.991, 6.229, 12.929], [4.496, 12.213, 3.289], [5.54, 4.543, 5.825], [1.326, 4.831, 12.532], [9.433, 13.523, 13.189], [7.248, 12.362, 3.559], [11.576, 9.01, 8.074]]}}, "structure_relaxed_by_dft": {"cubic_cell_side_angstrom": 13.868, "positions_angstrom": {"Se": [[6.404, 8.548, 12.787], [2.569, 2.796, 11.87], [5.424, 9.422, 1.041], [2.12, 2.417, 5.043], [7.636, 4.025, 9.847], [13.398, 7.218, 0.752], [2.813, 13.7, 9.068], [10.901, 7.346, 11.535], [11.298, 13.303, 8.819], [9.786, 8.399, 5.974], [0.167, 3.8, 5.802], [13.603, 6.332, 2.949], [8.339, 5.439, 0.098], [13.559, 12.169, 3.286], [11.239, 2.163, 6.231], [7.417, 10.122, 4.252], [13.385, 2.489, 9.364], [3.961, 13.861, 5.063], [13.63, 11.378, 9.511], [4.942, 10.47, 9.125], [3.666, 11.891, 12.378], [11.534, 0.859, 11.697], [8.238, 11.577, 7.701], [7.766, 7.722, 9.211], [10.908, 9.629, 2.407], [10.686, 5.279, 8.791], [2.579, 3.32, 2.931], [5.796, 2.228, 7.508], [4.611, 4.48, 2.902], [0.701, 10.179, 2.482], [4.065, 6.667, 3.543], [2.968, 6.663, 11.326], [0.256, 13.824, 6.55], [1.457, 9.85, 10.307], [0.06, 6.092, 8.925], [4.932, 1.097, 0.207], [12.351, 3.29, 0.498], [9.516, 10.481, 10.951], [2.021, 10.746, 6.712], [10.702, 0.029, 1.316], [4.861, 2.8, 12.426], [9.371, 9.042, 0.673], [9.066, 1.311, 6.787], [9.957, 3.385, 10.134], [6.136, 0.904, 5.627], [10.627, 12.035, 5.176], [0.417, 0.039, 13.722], [12.588, 10.412, 13.08], [7.906, 5.308, 6.275], [6.079, 13.691, 10.566], [3.428, 7.563, 7.774], [11.541, 5.466, 3.441], [2.831, 4.054, 8.468], [8.995, 3.406, 3.314], [7.169, 11.95, 13.754]], "Si": [[0.584, 4.042, 8.028], [4.253, 12.346, 10.219], [1.216, 12.4, 8.065], [2.889, 9.669, 8.52], [12.247, 1.052, 13.761], [12.828, 9.399, 1.236], [12.541, 1.054, 7.79], [9.836, 13.055, 7.057], [9.005, 10.525, 5.806], [5.561, 13.131, 12.734], [2.309, 6.166, 9.198], [9.817, 8.469, 9.871], [8.453, 5.647, 8.472], [10.613, 9.35, 12.614]], "Te": [[1.07, 0.169, 2.296], [3.448, 7.977, 1.445], [11.439, 2.827, 2.848], [7.302, 2.005, 1.919], [8.373, 2.991, 13.39], [6.058, 6.124, 12.921], [4.753, 12.733, 2.858], [5.518, 4.694, 6.878], [1.631, 4.949, 12.728], [9.303, 13.43, 12.988], [7.4, 12.579, 3.433], [11.404, 8.613, 7.898]]}}, "run_times": ["a learned potential's quench at 0.5 K/ps in LAMMPS, 4 melts to a run, 4 runs (400 to 401 atoms): 5,250 to 6,535 s each on 4 vCPUs (AMD EPYC).", "a learned potential's quench of 6 small cells in LAMMPS (81 atoms): 289 s on 4 vCPUs (AMD EPYC).", "r²SCAN-D3 relaxation, 6 runs (79 to 81 atoms): 166 to 1,282 s each on 16 vCPUs (AMD EPYC, Intel Xeon).", "r²SCAN-D3 single point, 6 runs (79 to 81 atoms): 9 to 15 s each on 16 vCPUs (AMD EPYC).", "HSE06 single point, 6 runs (79 to 81 atoms): 33 to 86 s each on 16 vCPUs (AMD EPYC, Intel Xeon)."]}